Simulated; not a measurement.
{"reaction": "WF6 + Si2H6 → WHF5 + SiH3SiH2F", "what": "Exchange of ligands in the gas: F on W changes places with H on the Si of Si2H6.", "about": "One reaction of two uncharged molecules in the gas. The first is a precursor for atomic layer or chemical vapour deposition, a fragment of one or the product of its earlier exchanges, and the other a co-reactant, etchant, by-product or radical that it may meet. Such reactions run where doses overlap, and are only analogues of those on a surface. The reaction was listed by rule, so the same pair may react faster in another way, and its molecules may never have been made. Each is taken as a monomer, though some, such as BH3 and many of Al's, dimerise. Formulas show which atoms are joined, and no multiple bonds.", "method": {"program": "PySCF 2.15.1, in Gaussian basis sets with density fitting. Elements beyond Kr have scalar-relativistic core potentials, and lighter ones no relativity.", "search": "The learned potential OrbMol-v2 searched each molecule's shapes, conformers and spins. It sought the path from random guesses with the bonds half made, and by drawing the free molecules together, and followed each saddle down on both sides. Isomers of one complex are taken to interconvert freely.", "structures": "The lowest few forms of each molecule and the lowest path's saddles were relaxed in ωB97X-D3(BJ), in def2-TZVP with def2-SVP on C and H. So were that path's intermediates, and the reactants' complex and the deepest one where the potential binds them by over 34 kJ/mol, in one whole spin. That functional also gave the harmonic vibrations (by finite differences), the dipoles, the Mayer bond orders and the Hirshfeld charges, whose free atoms are spherical, spin-restricted Hartree–Fock ones.", "energies": "Single points on those structures in def2-TZVPD, with no counterpoise correction. ωB97M-V is the main method, and each molecule has the spin that is lowest in it. Open shells are unrestricted, and so is a singlet saddle, pair's complex or molecule with a partly filled d shell, where ωB97X-D3(BJ) finds that lower. Those states were tested for stability only in that functional, from which the others start. The d⁰ molecules of Cr, Ru and Os were tested too, unless a doubt says otherwise, but are taken as open shells only where all four functionals prefer that by 8 kJ/mol or more, since exact exchange favours it. Other singlet molecules are restricted and untested. r²SCAN has no exact exchange, and usually puts barriers too low. Spin–orbit coupling is left out, but for the levels of free O, OH and halogen atoms, which are from separate first-order PBE0 runs in our DFT code.", "CCSD(T)": "On restricted Hartree–Fock orbitals with a frozen core, in def2-TZVPP, plus MP2's change on going to def2-QZVPP. It isn't extrapolated to a complete basis. Transition metals' outer s and p shells, and the d shells of Ga to Br and In to I, are correlated in these valence bases with no counterpoise correction, which overbinds their saddles and complexes (by up to 26 kJ/mol, or 39%, in a few tests in MP2).", "thermal_terms": "Ideal gases at 1 bar, of rigid rotors with unscaled harmonic vibrations, each in one conformer. The entropy of modes under about 100 cm⁻¹ is damped by Grimme's formula. All the methods share these terms.", "rates": "Transition-state theory from the free reactants over each saddle, with Eckart's tunnelling. That is in series with their meeting, as hard spheres 5 Å across, and with the products' parting, by detailed balance with such a meeting (or for a single product, with its falling apart at kT/h). They're forward rates, in the limit of high pressure, with any complex in a steady state. An error of 10 kJ/mol changes one eightfold at 300 °C. The shared entropies' error can be tenfold too, and isn't in the spread."}, "known_errors": ["Against measurements on small molecules, ωB97M-V missed three of our five marks. Its reaction enthalpies are off by 7 kJ/mol on average (8%) in 27 cases with no transition metal, which passed, and by 20 (24%) in 14 with one, which missed. Its 16 rates of abstraction are off threefold on average, which passed. Its 12 other rates are off twentyfold, and their changes between like cases by 106%, which missed. The worst are its only two of transition metals: Ti(NMe2)4 with NH3 is ten million times too slow, for no known reason, and Fe(CO)4 with H2, which changes spin, 20,000 times too fast. Its 20 activation energies are off by 7 kJ/mol (42%), which missed. In that order CCSD(T), which lacks that Ti case, is off by 6%, 16%, elevenfold, eightfold and 21%. Four more cases have no calculated rate. Nearly all the rates are of silanes and germanes, and none is of Mo, W, Ru, Rh or Ir, nor of an exchange between centres, a silylation, an addition to an oxo or a transfer of O.", "In 47 random cases with a rate, most of them small, a separate search from other random starts gave one over ten times higher in 1 (2%), by 300,000 times, and over ten times lower in 2.", "DFT refines only the potential's lowest saddle for a stage, unless that fails. "], "molecules": {"WF6": {"spin": "singlet", "reacting_bonds": ["W–F 1.84 Å, order 1.09"], "charges_e": ["W +0.99"], "dipole_D": 0.0, "symmetry_number": 24}, "Si2H6": {"spin": "singlet", "reacting_bonds": ["Si–H 1.49 Å, order 0.95"], "charges_e": ["Si +0.20"], "dipole_D": 0.0, "symmetry_number": 6}, "WHF5": {"spin": "singlet", "reacting_bonds": ["W–H 1.71 Å, order 0.95"], "charges_e": ["W +0.91"], "dipole_D": 0.73, "symmetry_number": 1}, "SiH3SiH2F": {"spin": "singlet", "reacting_bonds": ["Si–F 1.61 Å, order 1.06"], "charges_e": ["Si +0.33"], "dipole_D": 1.31, "symmetry_number": 1}}, "reaction_enthalpy_at_298_K_kJ_mol": {"ωB97M-V": 52.5, "PW6B95-D3(BJ)": 54.7, "PBE0-D3(BJ)": 59.0, "r²SCAN-D4": 70.0, "CCSD(T)": 49.7, "range": "20.3 kJ/mol, 36% of their mean size", "signs": "agree"}, "of_which_zero_point_kJ_mol": 1.6, "reaction_entropy_at_298_K_J_mol_K": 53.4, "ωB97M-V_reaction_free_energy_at_1_bar_kJ_mol": {"100 °C": 33.0, "200 °C": 28.5, "300 °C": 24.2, "400 °C": 19.9}, "paths": [{"whole_spin": "singlet", "tries": 128, "path": "The lowest found. A lower one may exist.", "stages": [{"saddle_between": "the reactants' complex and the products' complex, by descents on the potential, whose saddle is like this one", "imaginary_mode_cm-1": "244i", "enthalpy_over_the_free_reactants_at_298_K_kJ_mol": {"ωB97M-V": 111.4, "PW6B95-D3(BJ)": 102.4, "PBE0-D3(BJ)": 109.1, "r²SCAN-D4": 108.2, "CCSD(T)": 109.5, "range": "9.0 kJ/mol, 8% of their mean size", "signs": "agree"}, "of_which_zero_point_kJ_mol": 8.2, "entropy_at_298_K_J_mol_K": -147.7, "parting": ["W–F 2.06 Å, order 0.54", "Si–H 1.66 Å, order 0.44"], "forming": ["W–H 1.82 Å, order 0.49", "Si–F 1.93 Å, order 0.46"], "other_bonds_between_the_two": ["W–Si 3.05 Å, order 0.17"], "charge_on_the_first_reactants_atoms_e": -0.08, "structure_Å": "W 0.00 0.00 0.00; F 1.28 -0.77 1.08; F 1.06 1.49 -0.16; F -0.65 0.35 1.72; F -1.47 -1.09 -0.16; F -0.58 0.63 -1.87; F 0.84 -1.12 -1.21; Si -1.93 1.91 -1.38; H -2.74 1.26 -2.43; H -2.97 2.35 -0.39; H -1.26 1.31 0.01; Si -0.65 3.78 -1.89; H -0.09 4.34 -0.63; H -1.56 4.79 -2.51; H 0.44 3.44 -2.83"}]}], "rates": {"°C": [100, 200, 300, 400], "log10_rate_constant_cm3_per_molecule_and_s": {"ωB97M-V": [-29.8, -26.5, -24.3, -22.7], "PW6B95-D3(BJ)": [-28.6, -25.5, -23.4, -22.0], "PBE0-D3(BJ)": [-29.5, -26.2, -24.0, -22.5], "r²SCAN-D4": [-29.4, -26.1, -24.0, -22.4], "CCSD(T)": [-29.5, -26.2, -24.1, -22.5], "range": [1.2, 1.0, 0.9, 0.7]}, "ωB97M-V_log10_chance_per_collision": [-20.3, -17.0, -14.8, -13.3], "ωB97M-V_limited_at_300_°C_by": "a saddle", "ωB97M-V_tunnelling_factor_at_the_highest_saddle": [1.0, 1.0, 1.0, 1.0]}, "run_times": ["search over shapes, conformers and spins, with the learned potential OrbMol-v2, 4 runs (7 to 8 atoms): 16 to 25 s each on 4 vCPUs (AMD EPYC, Intel Xeon).", "ωB97X-D3(BJ) relaxations and vibrations, and single points in four functionals, in PySCF, 2 runs (7 atoms): 213 to 278 s each on 8 vCPUs (AMD EPYC, Intel Xeon).", "ωB97X-D3(BJ) relaxations and vibrations, and single points in four functionals, in PySCF, 2 runs (8 atoms): 60 to 95 s each on 4 vCPUs (AMD EPYC).", "search for a reaction's path, with the learned potential OrbMol-v2, 2 runs (15 atoms): 260 to 537 s each on 16 vCPUs (AMD EPYC, Intel Xeon).", "ωB97X-D3(BJ) saddle search and vibrations, and single points in four functionals, in PySCF (15 atoms): 876 s on 16 vCPUs (AMD EPYC).", "CCSD(T) in a triple-zeta basis, and MP2 in that and a quadruple-zeta one, in PySCF (15 atoms): 7,722 s on 32 vCPUs (AMD EPYC).", "CCSD(T) in a triple-zeta basis, and MP2 in that and a quadruple-zeta one, in PySCF (7 atoms): 630 s on 16 vCPUs (AMD EPYC).", "CCSD(T) in a triple-zeta basis, and MP2 in that and a quadruple-zeta one, in PySCF, 2 runs (8 atoms): 59 to 89 s each on 4 vCPUs (AMD EPYC).", "CCSD(T) in a triple-zeta basis, and MP2 in that and a quadruple-zeta one, in PySCF (7 atoms): 506 s on 8 vCPUs (Intel Xeon)."]}